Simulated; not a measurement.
{"formula": "La5InSe8", "space_group": "I-4", "property": "band gap", "method": {"name": "HSE06, without phonons or spin–orbit coupling, but for the values that name the coupling", "program": "dft", "known_error": "In our tests on 150 semiconductors to which it gave 1 to 4 eV, HSE06 missed the measured gap by 0.3 eV on average, and was up to about 1 eV too narrow in ionic ones."}, "notes": ["HSE06's band edges were sought on its k-mesh, at points where the ground state's bands lie at or near their edges, and where its own levels pointed to a narrower gap. So a place that symmetry doesn't fix is usually taken from those bands, and is only rough.", "Coordinates of k are in the reciprocal axes of the conventional cell."], "structure": {"cell": {"a": 9.14, "c": 9.047}, "sites": [["La", "2a", 0, 0, 0], ["La", "8g", 0.1323, 0.248, 0.6203], ["In", "2c", 0, 0.5, 0.25], ["Se", "8g", 0.075, 0.3196, 0.9396], ["Se", "8g", 0.0769, 0.1666, 0.2998]], "relaxed_in": "r²SCAN+rVV10", "starting_structure": "a guess, made by putting other elements into another crystal's structure, and relaxing or resizing it with learned potentials"}, "values": {"band_gap_eV": 1.26, "gap_type": "indirect", "valence_top_at": "zone-boundary point k = (0.5, 0.5, 0)", "conduction_bottom_at": "Γ", "least_direct_gap_eV": 1.67, "least_direct_gap_at": "near k = (0.46, 0.43, 0)", "band_gap_with_spin_orbit_eV": 1.26}, "ground_state": {"method": "r²SCAN+rVV10", "program": "dft", "energy_above_hull_meV_per_atom": 16, "band_gap_eV": 0.93, "magnetic_order": "none"}, "notes_on_the_results": {"notes": ["Spin–orbit coupling doesn't change the gap in r²SCAN on this structure, and so is taken not to change HSE06's."]}, "run_times": {"this_property": ["HSE06 single point with band energies (14 atoms, 45 k-points, bands at 4 k-points): 1.8 min on 16 vCPUs (AMD EPYC).", "r²SCAN single point, 2 runs (14 atoms): 15 s (3×3×3 k-mesh) and 31 s (96 k-points) on 4 vCPUs (AMD EPYC).", "r²SCAN single point with band energies (14 atoms, 4×4×4 k-mesh, bands at 54 k-points): 27 s on 16 vCPUs (Intel Xeon).", "r²SCAN single point with band energies, 2 runs (14 atoms, 4×4×4 k-mesh): 31 s (bands at 8 k-points) and 50 s (bands at 15 k-points) on 4 vCPUs (AMD EPYC).", "r²SCAN+SOC single point with band energies (14 atoms, 45 k-points, with a search for the band edges over many further k-points): 96 s on 16 vCPUs (AMD EPYC).", "Together these used 70 vCPU-minutes.", "Of these, the runs added for a study of the band edges with spin–orbit coupling (methods run: r²SCAN, r²SCAN+SOC) used 41 vCPU-minutes.", "A calculation may also rest on runs that weren't added for it."]}}